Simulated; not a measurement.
{"series": "Adsorption of EtOH on amorphous HfO₂, beyond DFT", "what_changes": "how the surface is ended", "about": "These values are gathered from the members' own records, and the series may have further members that aren't given here. A pair of members is compared in the methods that have both. The methods disagree on it if two put it in opposite orders, each by more than any stated margin, and it's otherwise too close to tell if one is within that margin. Signs are counted likewise. A percentage is null where the mean size is within the margin. Agreement between methods doesn't show that they're right.", "quantities": [{"quantity": "adsorption energy, in eV", "methods_and_checks": ["Plane-wave PAW DFT, with one adsorbate in a periodic slab's cell. A learned potential proposed the poses, r²SCAN+rVV10 relaxed the best, and the other functionals took its lowest structure, which they relaxed again on metals and left as it was elsewhere, so another form may be lower in them. Each value is for the lowest structure found in which the adsorbate stays whole, counted from the clean slab and the free adsorbate, and is negative for binding. A member that reacted in every start, or in effect in its lowest structure, is missing. Reactions weren't searched for and no barrier was calculated, so a member with no remark on a lower product may be only metastable too. Members can also differ in their cell, as each one's coverage shows, and unlike surfaces in their slab's thickness and in how fully they're ended. The methods beyond DFT are single points on r²SCAN+rVV10's structures. The RPA takes the whole slab and PBEsol's orbitals, and rSE adds renormalised single excitations. A CCSD(T)-corrected value is RPA+rSE's on the slab, or failing that r²SCAN+rVV10's, plus CCSD(T)'s difference from it on a capped cluster."], "members": [{"member": "amorphous HfO₂ with 6.7 F per nm²", "note": "0.8 per nm²; O bonded to the surface's Hf at 2.20 Å, hydrogen-bonded, with 1 Hf–F bond of the slab opened, reaching below the outermost atoms; counted from a metastable form of the clean slab; in r²SCAN+rVV10 its class is unchecked against measurements; in RPA+rSE its class is unchecked against measurements", "RPA+rSE": -1.54, "RPA": -1.47, "r²SCAN+rVV10": -1.61, "rev-vdW-DF2": -1.41, "RPBE-D3": -1.31, "HSE06-D3": -1.57, "ωB97M-V": -1.56}, {"member": "amorphous HfO₂ with 6.7 OH per nm²", "note": "0.8 per nm²; O bonded to the surface's Hf at 2.40 Å, reaching below the outermost atoms; in r²SCAN+rVV10 its class is unchecked against measurements; in RPA+rSE its class is unchecked against measurements", "RPA+rSE": -1.13, "RPA": -0.91, "r²SCAN+rVV10": -1.13, "rev-vdW-DF2": -0.95, "RPBE-D3": -0.94, "HSE06-D3": -1.1, "ωB97M-V": -1.17}], "agreement": {"margin": 0.05, "all methods": {"on_each_member's_sign": {"agree": 2, "disagree": 0}, "on_each_pair's_order": {"agree": 1, "disagree": 0}}, "RPA against RPA+rSE": {"on_each_member's_sign": {"agree": 2, "disagree": 0}, "on_each_pair's_order": {"agree": 1, "disagree": 0}, "mean_difference": 0.145, "mean_absolute_difference_as_percent_of_the_mean_size": 10.9, "mean_absolute_difference_in_changes_between_members_as_percent_of_their_mean_size": 36.6}, "r²SCAN+rVV10 against RPA+rSE": {"on_each_member's_sign": {"agree": 2, "disagree": 0}, "on_each_pair's_order": {"agree": 1, "disagree": 0}, "mean_difference": -0.035, "mean_absolute_difference_as_percent_of_the_mean_size": 2.6, "mean_absolute_difference_in_changes_between_members_as_percent_of_their_mean_size": 17.1}, "rev-vdW-DF2 against RPA+rSE": {"on_each_member's_sign": {"agree": 2, "disagree": 0}, "on_each_pair's_order": {"agree": 1, "disagree": 0}, "mean_difference": 0.155, "mean_absolute_difference_as_percent_of_the_mean_size": 11.6, "mean_absolute_difference_in_changes_between_members_as_percent_of_their_mean_size": 12.2}, "RPBE-D3 against RPA+rSE": {"on_each_member's_sign": {"agree": 2, "disagree": 0}, "on_each_pair's_order": {"agree": 1, "disagree": 0}, "mean_difference": 0.21, "mean_absolute_difference_as_percent_of_the_mean_size": 15.7, "mean_absolute_difference_in_changes_between_members_as_percent_of_their_mean_size": 9.8}, "HSE06-D3 against RPA+rSE": {"on_each_member's_sign": {"agree": 2, "disagree": 0}, "on_each_pair's_order": {"agree": 1, "disagree": 0}, "mean_difference": 0.0, "mean_absolute_difference_as_percent_of_the_mean_size": 2.2, "mean_absolute_difference_in_changes_between_members_as_percent_of_their_mean_size": 14.6}, "ωB97M-V against RPA+rSE": {"on_each_member's_sign": {"agree": 2, "disagree": 0}, "on_each_pair's_order": {"agree": 1, "disagree": 0}, "mean_difference": -0.03, "mean_absolute_difference_as_percent_of_the_mean_size": 2.2, "mean_absolute_difference_in_changes_between_members_as_percent_of_their_mean_size": 4.9}}}]}